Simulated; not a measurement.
{"reaction": "Cu(hfac) + CH3OH → CuH(CH3O)(hfac)", "what": "Oxidative addition in the gas: the metal inserts into the O–H bond of CH3OH.", "abbreviations": {"hfac": "hexafluoroacetylacetonate, C5HO2F6"}, "about": "One reaction of two uncharged molecules in the gas. The first is a precursor for atomic layer or chemical vapour deposition, a fragment of one or the product of its earlier exchanges, and the other a co-reactant, etchant, by-product or radical that it may meet. Such reactions run where doses overlap, and are only analogues of those on a surface. The reaction was listed by rule, so the same pair may react faster in another way, and its molecules may never have been made. Each is taken as a monomer, though some, such as BH3 and many of Al's, dimerise. Formulas show which atoms are joined, and no multiple bonds.", "method": {"program": "PySCF 2.15.1, in Gaussian basis sets with density fitting. Elements beyond Kr have scalar-relativistic core potentials, and lighter ones no relativity.", "search": "The learned potential OrbMol-v2 searched each molecule's shapes, conformers and spins. It sought the path from random guesses with the bonds half made, and by drawing the free molecules together, and followed each saddle down on both sides. Isomers of one complex are taken to interconvert freely.", "structures": "The lowest few forms of each molecule and the lowest path's saddles were relaxed in ωB97X-D3(BJ), in def2-TZVP with def2-SVP on C and H. So were that path's intermediates, and the reactants' complex and the deepest one where the potential binds them by over 34 kJ/mol, in one whole spin. That functional also gave the harmonic vibrations (by finite differences), the dipoles, the Mayer bond orders and the Hirshfeld charges, whose free atoms are spherical, spin-restricted Hartree–Fock ones.", "energies": "Single points on those structures in def2-TZVPD, with no counterpoise correction. ωB97M-V is the main method, and each molecule has the spin that is lowest in it. Open shells are unrestricted, and so is a singlet saddle, pair's complex or molecule with a partly filled d shell, where ωB97X-D3(BJ) finds that lower. Those states were tested for stability only in that functional, from which the others start. The d⁰ molecules of Cr, Ru and Os were tested too, unless a doubt says otherwise, but are taken as open shells only where all four functionals prefer that by 8 kJ/mol or more, since exact exchange favours it. Other singlet molecules are restricted and untested. r²SCAN has no exact exchange, and usually puts barriers too low. Spin–orbit coupling is left out, but for the levels of free O, OH and halogen atoms, which are from separate first-order PBE0 runs in our DFT code.", "thermal_terms": "Ideal gases at 1 bar, of rigid rotors with unscaled harmonic vibrations, each in one conformer. The entropy of modes under about 100 cm⁻¹ is damped by Grimme's formula. All the methods share these terms.", "rates": "Transition-state theory from the free reactants over each saddle, with Eckart's tunnelling. That is in series with their meeting, as hard spheres 5 Å across, and with the products' parting, by detailed balance with such a meeting (or for a single product, with its falling apart at kT/h). They're forward rates, in the limit of high pressure, with any complex in a steady state. An error of 10 kJ/mol changes one eightfold at 300 °C. The shared entropies' error can be tenfold too, and isn't in the spread."}, "known_errors": ["Against measurements on small molecules, ωB97M-V missed three of our five marks. Its reaction enthalpies are off by 7 kJ/mol on average (8%) in 27 cases with no transition metal, which passed, and by 20 (24%) in 14 with one, which missed. Its 16 rates of abstraction are off threefold on average, which passed. Its 12 other rates are off twentyfold, and their changes between like cases by 106%, which missed. The worst are its only two of transition metals: Ti(NMe2)4 with NH3 is ten million times too slow, for no known reason, and Fe(CO)4 with H2, which changes spin, 20,000 times too fast. Its 20 activation energies are off by 7 kJ/mol (42%), which missed. In that order CCSD(T), which lacks that Ti case, is off by 6%, 16%, elevenfold, eightfold and 21%. Four more cases have no calculated rate. Nearly all the rates are of silanes and germanes, and none is of Mo, W, Ru, Rh or Ir, nor of an exchange between centres, a silylation, an addition to an oxo or a transfer of O.", "In 47 random cases with a rate, most of them small, a separate search from other random starts gave one over ten times higher in 1 (2%), by 300,000 times, and over ten times lower in 2.", "DFT refines only the potential's lowest saddle for a stage, unless that fails. "], "molecules": {"Cu(hfac)": {"spin": "singlet", "charges_e": ["Cu +0.47"], "dipole_D": 3.05, "symmetry_number": 2}, "CH3OH": {"spin": "singlet", "reacting_bonds": ["O–H 0.96 Å, order 0.98"], "charges_e": ["O -0.26"], "dipole_D": 1.78, "symmetry_number": 1}, "CuH(CH3O)(hfac)": {"spin": "singlet", "reacting_bonds": ["Cu–O 1.75 Å, order 0.97", "Cu–H 1.41 Å, order 0.78"], "charges_e": ["Cu +0.60"], "dipole_D": 1.86, "symmetry_number": 1}}, "the_parted_bond_in_the_product": "O–H 2.00 Å, order 0.10", "reaction_enthalpy_at_298_K_kJ_mol": {"ωB97M-V": 126.9, "PW6B95-D3(BJ)": 121.8, "PBE0-D3(BJ)": 110.5, "r²SCAN-D4": 35.8, "range": "91.1 kJ/mol, 92% of their mean size", "signs": "agree"}, "of_which_zero_point_kJ_mol": -2.9, "reaction_entropy_at_298_K_J_mol_K": -166.1, "ωB97M-V_reaction_free_energy_at_1_bar_kJ_mol": {"100 °C": 189.5, "200 °C": 206.9, "300 °C": 224.1, "400 °C": 241.2}, "paths": [{"whole_spin": "singlet", "tries": 240, "path": "The lowest found. A lower one may exist.", "stages": [{"saddle_between": "the reactants' complex and the product, by descents in DFT", "imaginary_mode_cm-1": "38i", "enthalpy_over_the_free_reactants_at_298_K_kJ_mol": {"ωB97M-V": 124.3, "PW6B95-D3(BJ)": 119.5, "PBE0-D3(BJ)": 108.2, "r²SCAN-D4": 34.6, "range": "89.7 kJ/mol, 93% of their mean size", "signs": "agree"}, "of_which_zero_point_kJ_mol": -4.1, "entropy_at_298_K_J_mol_K": -168.0, "parting": ["O–H 1.95 Å, order 0.12"], "forming": ["Cu–O 1.76 Å, order 0.95", "Cu–H 1.41 Å, order 0.77"], "charge_on_the_first_reactants_atoms_e": 0.22, "structure_Å": "Cu 0.00 0.00 0.00; O 0.92 1.62 0.65; C 1.45 2.47 -0.10; C 1.49 2.47 -1.51; H 1.98 3.28 -2.04; C 0.91 1.43 -2.24; O 0.29 0.41 -1.81; C 0.98 1.47 -3.78; F 1.60 2.56 -4.24; F 1.65 0.39 -4.22; F -0.25 1.43 -4.30; C 2.10 3.65 0.66; F 3.04 3.19 1.50; F 1.18 4.30 1.38; F 2.68 4.53 -0.16; C -1.47 -1.49 1.97; H -1.49 -1.47 3.07; H -1.35 -2.53 1.64; H -2.44 -1.11 1.61; O -0.38 -0.67 1.58; H -0.65 -1.22 -0.26"}], "lowest_complexes_found": [{"what": "the reactants' complex", "enthalpy_over_the_free_reactants_at_298_K_kJ_mol": {"ωB97M-V": -88.3, "PW6B95-D3(BJ)": -86.0, "PBE0-D3(BJ)": -86.9, "r²SCAN-D4": -100.5, "range": "14.5 kJ/mol, 16% of their mean size", "signs": "agree"}, "entropy_at_298_K_J_mol_K": -142.8, "parting": ["O–H 0.96 Å, order 0.95"], "forming": ["Cu–O 1.98 Å, order 0.34", "Cu–H 2.60 Å, order 0.00"], "charge_on_the_first_reactants_atoms_e": -0.18}]}], "rates": {"°C": [100, 200, 300, 400], "log10_rate_constant_cm3_per_molecule_and_s": {"ωB97M-V": [-33.1, -29.2, -26.7, -24.8], "PW6B95-D3(BJ)": [-32.4, -28.7, -26.2, -24.5], "PBE0-D3(BJ)": [-30.8, -27.4, -25.2, -23.6], "r²SCAN-D4": [-20.4, -19.2, -18.4, -17.8], "range": [12.7, 10.0, 8.3, 7.0]}, "ωB97M-V_log10_chance_per_collision": [-23.7, -19.9, -17.4, -15.6], "ωB97M-V_limited_at_300_°C_by": "the product's own free energy, as it can't fall apart faster than kT/h, so this is only a ceiling", "ωB97M-V_tunnelling_factor_at_the_highest_saddle": [1.0, 1.0, 1.0, 1.0]}, "doubts": ["A single product has to lose its energy in collisions, so at a reactor's low pressure the rate can be far lower, or the product may fall apart in another way.", "Some of these results are doubtful; see the notes after them."], "notes_on_the_results": {"doubts": ["In ωB97X-D3(BJ) CuH(CH3O)(hfac) has a singlet form at least 228 kJ/mol lower, in which a new O–H bond has formed and a ligand has left the Cu, so it may not last."]}, "run_times": ["search over shapes, conformers and spins, with the learned potential OrbMol-v2, 3 runs (6 to 21 atoms): 12 to 154 s each on 4 vCPUs (AMD EPYC).", "ωB97X-D3(BJ) relaxations and vibrations, and single points in four functionals, in PySCF (15 atoms): 1,725 s on 16 vCPUs (AMD EPYC).", "ωB97X-D3(BJ) relaxations and vibrations, and single points in four functionals, in PySCF (6 atoms): 31 s on 4 vCPUs (AMD EPYC).", "ωB97X-D3(BJ) relaxations and vibrations, and single points in four functionals, in PySCF (21 atoms): 5,220 s on 32 vCPUs (AMD EPYC).", "search for a reaction's path, with the learned potential OrbMol-v2, 2 runs (21 atoms): 793 to 1,592 s each on 16 vCPUs (AMD EPYC).", "ωB97X-D3(BJ) saddle search and vibrations, and single points in four functionals, in PySCF (21 atoms): 6,865 s on 32 vCPUs (Intel Xeon).", "ωB97X-D3(BJ) relaxation of a complex, its vibrations, and single points in four functionals, in PySCF (21 atoms): 2,406 s on 32 vCPUs (AMD EPYC)."]}